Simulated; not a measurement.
{"series": "F at the Σ9 (114)[1-10] symmetric tilt boundary of fcc metals", "what_changes": "the host", "about": "These values are gathered from the members' own records, and the series may have further members that aren't given here. A pair of members is compared in the methods that have both. The methods disagree on it if two put it in opposite orders, each by more than any stated margin, and it's otherwise too close to tell if one is within that margin. Signs are counted likewise. A percentage is null where the mean size is within the margin. Agreement between methods doesn't show that they're right.", "quantities": [{"quantity": "segregation energy, in eV: the guest's lowest form at the boundary less its lowest in the bulk, so negative where it's bound", "methods_and_checks": ["r²SCAN relaxations, from a learned potential's search, with the other methods as single points on those structures, scaled to their own lattices. They're at 0 K, with one guest in a small periodic cell. In our tests on 14 cases in metals, twice the area moved the lowest segregation energy by 0.04 eV on average (6% of the mean size, and at most 0.20 eV), and the change in the work of separation by 0.05 eV on average (5% of the mean size, and at most 0.39 eV). Harder searches on other potentials found a form over 0.05 eV lower, in the bulk or at the boundary, in none of 40 random cases, and on the faces in 1 of 40. This sort missed its lab check, of segregation energies in metals. Differences between guests' enthalpies in one metal were off by 0.43 eV, or 139% of their measured size. The median of three of our higher-energy boundaries stood for a polycrystal. Ours is the lowest site's energy at 0 K, while a measurement is made hot, and averages over many sites."], "members": [{"member": "Cu", "r²SCAN": -0.48, "PBEsol": -0.46, "RPBE": -0.4}, {"member": "Rh", "r²SCAN": -0.87, "PBEsol": -0.88, "RPBE": -0.77}, {"member": "Ir", "r²SCAN": -1.67, "PBEsol": -1.57, "RPBE": -1.54}], "agreement": {"margin": 0.05, "all methods": {"on_each_member's_sign": {"agree": 3, "disagree": 0}, "on_each_pair's_order": {"agree": 3, "disagree": 0}}, "PBEsol against r²SCAN": {"on_each_member's_sign": {"agree": 3, "disagree": 0}, "on_each_pair's_order": {"agree": 3, "disagree": 0}, "mean_difference": 0.0367, "mean_absolute_difference_as_percent_of_the_mean_size": 4.3, "mean_absolute_difference_in_changes_between_members_as_percent_of_their_mean_size": 9.2}, "RPBE against r²SCAN": {"on_each_member's_sign": {"agree": 3, "disagree": 0}, "on_each_pair's_order": {"agree": 3, "disagree": 0}, "mean_difference": 0.103, "mean_absolute_difference_as_percent_of_the_mean_size": 10.3, "mean_absolute_difference_in_changes_between_members_as_percent_of_their_mean_size": 4.2}}}, {"quantity": "change in the ideal work of separation, in eV for each guest, when the boundary is parted into two free faces, with the guest in its lowest form on or just under either face", "methods_and_checks": ["r²SCAN relaxations, from a learned potential's search, with the other methods as single points on those structures, scaled to their own lattices. They're at 0 K, with one guest in a small periodic cell. In our tests on 14 cases in metals, twice the area moved the lowest segregation energy by 0.04 eV on average (6% of the mean size, and at most 0.20 eV), and the change in the work of separation by 0.05 eV on average (5% of the mean size, and at most 0.39 eV). Harder searches on other potentials found a form over 0.05 eV lower, in the bulk or at the boundary, in none of 40 random cases, and on the faces in 1 of 40. This sort passed its lab check, of the sign of a guest's effect on cohesion in metals. Most of those measurements are loose, and the size of the change is unchecked."], "members": [{"member": "Cu", "r²SCAN": -2.19, "PBEsol": -2.3, "RPBE": -2.11}, {"member": "Rh", "note": "In r²SCAN, on the faces, the cell without the guest is magnetic, which may be an artefact. So its faces are metastable, and the value of a guest that disturbs them is unsure by up to about 0.5 eV.", "r²SCAN": -3.43, "PBEsol": -3.7, "RPBE": -3.45}, {"member": "Ir", "note": "The parted cell's thin grains or its second boundary changed as it relaxed. ", "r²SCAN": -3.11, "PBEsol": -3.36, "RPBE": -3.15}], "agreement": {"margin": 0.05, "all methods": {"on_each_member's_sign": {"agree": 3, "disagree": 0}, "on_each_pair's_order": {"agree": 3, "disagree": 0}}, "PBEsol against r²SCAN": {"on_each_member's_sign": {"agree": 3, "disagree": 0}, "on_each_pair's_order": {"agree": 3, "disagree": 0}, "mean_difference": -0.21, "mean_absolute_difference_as_percent_of_the_mean_size": 7.2, "mean_absolute_difference_in_changes_between_members_as_percent_of_their_mean_size": 12.9}, "RPBE against r²SCAN": {"on_each_member's_sign": {"agree": 3, "disagree": 0}, "on_each_pair's_order": {"agree": 3, "disagree": 0}, "mean_difference": 0.00667, "mean_absolute_difference_as_percent_of_the_mean_size": 1.6, "mean_absolute_difference_in_changes_between_members_as_percent_of_their_mean_size": 9.7}}}]}